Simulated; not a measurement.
{"formula": "MnGaCr4S8", "space_group": "F-43m", "property": "plasma frequency and Fermi velocity", "method": {"name": "r²SCAN", "program": "The DFT code and BoltzTraP2 26.3.1", "known_error": "In our tests on 28 metals, its plasma frequencies missed the measured ones by 13% in the median and were mostly too high, most of all in the magnets Fe and FeSn, at 1.7 and 2.6 times the measured."}, "notes": ["BoltzTraP2 interpolated the bands from 35 irreducible k-points. The sums over the Fermi surface are at 300 K, without spin–orbit coupling. The plasma frequency is Drude's, unscreened. All electrons are taken to have one mean free path λ, which isn't calculated. Correlations that make electrons heavier are left out.", "These are the figures of the magnetic order that is given, and can change much with that order.", "The remaining notes are on the crystal's structure and ground state.", "Without a U, r²SCAN can turn an insulating sulfide or selenide with moments into a metal, as r²SCAN did GaV₄S₈ in our tests, though most such metals had no gap in HSE06 either.", "r²SCAN can give a metal moments that are too large, or that the real one lacks, and can choose the wrong order."], "values": {"plasma_frequency_eV": 2.14, "rms_fermi_velocity_1e5_m_per_s": 3.06, "resistivity_times_mean_free_path_1e-16_ohm_m2": 34.4, "spin_polarisation_of_current_percent": 38}, "structure": {"cell": {"a": 10.06}, "sites": [["Mn", "4a", 0, 0, 0], ["Ga", "4c", 0.25, 0.25, 0.25], ["Cr", "16e", 0.6277, 0.6277, 0.6277], ["S", "16e", 0.3841, 0.3841, 0.3841], ["S", "16e", 0.8648, 0.8648, 0.8648]], "relaxed_in": "r²SCAN", "starting_structure": "a guess, made by putting other elements into another crystal's structure, and relaxing or resizing it with learned potentials"}, "ground_state": {"method": "r²SCAN", "program": "dft", "energy_above_hull_meV_per_atom": 13, "magnetic_order": "ferrimagnetic"}, "notes_on_the_results": {"notes": ["The mean plasma frequency is 1.78 eV for the majority spin and 1.19 eV for the minority spin, which add in squares. In these sums the two spins have 0.31 and 0.04 states per eV and atom, with root-mean-square velocities of 2.69 and 5.20 × 10⁵ m/s. With one relaxation time, the current's spin polarisation is 38%, in favour of the majority spin.", "The remaining notes are on the crystal's structure and ground state.", "The ground state's Fermi level lies about 1.0 eV above a gap of about 0.4 eV, with 1 electron between them for every 14 atoms."]}, "run_times": {"this_property": ["r²SCAN single point with band energies, 3 runs (14 atoms, 7×7×7 k-mesh, spin-polarised): from 16 s (bands at 20 k-points) to 68 s (bands at 320 k-points) on 16 vCPUs (AMD EPYC), summing to 1.8 min.", "BoltzTraP2, band interpolation and Boltzmann transport, 2 runs (14 atoms, 8 bands): 3 s (20 irreducible k-points) and 3 s (35 irreducible k-points) on 4 vCPUs (Intel Xeon).", "Together these used 29 vCPU-minutes."]}}